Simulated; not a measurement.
{"formula": "UO2Br2", "space_group": "Pnma", "property": "orbital make-up of the electronic states", "method": {"name": "r²SCAN, with Löwdin's projections of the states", "program": "our DFT code", "known_error": "In our tests on 61 crystals, our DFT code and VASP agreed within 0.05 eV on a centre and 1 point on a share nine times in ten, but another choice of orbitals often changes a share by 10 to 60% of itself, and typically moves a centre by 0.1 eV, or by 0.3 for an early metal's d and 0.7 for a metal's p."}, "notes": ["Our DFT code projects the states on free atoms' orbitals, made orthogonal by Löwdin's method, and our own script averages over energy, so counts and shares are approximate.", "A shell's centre is the mean energy of the middle 80% of its filled states, over all its element's atoms, and its marks are the means around their 10% and 90% points. Its count includes its share of the bonds, so a formally empty shell has one too.", "What a shell has below the lowest energy that is counted, as in the 2s bands of N, O and F, is left out, so its count can be short.", "Energies are from the valence-band top, and states are counted down to −12 eV. A shell may have gaps between its marks, so its centre is a mean and needn't be a level. Weight in a distant band can pull a mark far out, and the centre too.", "In reality the 5f states of U are much changed by spin–orbit coupling and by correlation, which are left out, so their figures are only a rough guide.", "The shares of the highest filled and the lowest empty state are means over any states that are degenerate with them. Those within 0.3 eV can differ, since a flatter band nearby can outweigh that state.", "The rest of the states lies in shells that aren't named, such as most elements' outer s, or in no orbital, as between the atoms. Most metals' empty p shells aren't projected on, so their neighbours' counts and shares take in part of that weight.", "The d shell of U is wide enough to take in part of the neighbours' states, so its weight in the filled states can be too high.", "These states are calculated without spin–orbit coupling, which would split Br 4p.", "The remaining notes are on the crystal's structure and ground state.", "Where empty 5f levels set the gap, that in r²SCAN can be far narrower than a hybrid functional's, and we haven't tested it against measurement.", "With spin–orbit coupling a gap in r²SCAN is usually too narrow, so it needn't be nearer the real one than the gap without."], "structure": {"cell": {"a": 5.93, "b": 8.93, "c": 8.914}, "sites": [["U", "4c", 0.0708, 0.25, 0.0739], ["O", "4c", 0.2822, 0.25, 0.9382], ["O", "4c", 0.3567, 0.25, 0.2787], ["Br", "8d", 0.2082, 0.5584, 0.1182]], "relaxed_in": "r²SCAN", "starting_structure": "a guess, made by putting other elements into another crystal's structure, and relaxing or resizing it with learned potentials"}, "values": {"filled_shells": {"U 6d": {"electrons_per_atom": 1.8, "centre_eV": -3.44, "lower_mark_eV": -4.4, "upper_mark_eV": -1.5}, "U 5f": {"electrons_per_atom": 2.7, "centre_eV": -2.4, "lower_mark_eV": -3.5, "upper_mark_eV": -0.7}, "O 2p": {"electrons_per_atom": 4.1, "centre_eV": -3.52, "lower_mark_eV": -4.4, "upper_mark_eV": -2.0}, "Br 4p": {"electrons_per_atom": 5.2, "centre_eV": -1.21, "lower_mark_eV": -2.7, "upper_mark_eV": -0.3}}, "shares_within_0.3_eV_of_the_valence_band_top_percent": {"Br 4p": 87, "U 5f": 7, "O 2p": 2, "U 6d": 2, "the rest": 2}, "shares_within_0.3_eV_of_the_conduction_band_bottom_percent": {"U 5f": 93, "Br 4p": 5, "U 6d": 1, "the rest": 1}, "shares_of_the_highest_filled_state_percent": {"Br 4p": 89, "O 2p": 5, "U 5f": 2, "U 6d": 2, "the rest": 2}, "shares_of_the_lowest_empty_state_percent": {"U 5f": 99, "Br 4p": 1}}, "ground_state": {"method": "r²SCAN", "program": "our DFT code", "energy_above_hull_meV_per_atom": 0, "magnetic_order": "none"}, "run_times": {"this_property": ["Our DFT code, r²SCAN single point with density of states (20 atoms, 45 k-points, 490-point k-mesh for the density of states): 47 s on 16 vCPUs (Intel Xeon)."]}}